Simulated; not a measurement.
{"formula": "Fr2NaEuI6", "space_group": "Fm-3m", "property": "orbital make-up of the electronic states", "method": {"name": "r²SCAN+rVV10, with Löwdin's projections of the states", "program": "our DFT code", "known_error": "In our tests on 61 crystals, our DFT code and VASP agreed within 0.05 eV on a centre and 1 point on a share nine times in ten, but another choice of orbitals often changes a share by 10 to 60% of itself, and typically moves a centre by 0.1 eV, or by 0.3 for an early metal's d and 0.7 for a metal's p."}, "notes": ["Our DFT code projects the states on free atoms' orbitals, made orthogonal by Löwdin's method, and our own script averages over energy, so counts and shares are approximate.", "A shell's centre is the mean energy of the middle 80% of its filled states, over all its element's atoms, and its marks are the means around their 10% and 90% points. Its count includes its share of the bonds, so a formally empty shell has one too.", "Energies are from the Fermi level, and states are counted down to −12 eV, or −17 for Eu 5d and I 5p. A shell may have gaps between its marks, so its centre is a mean and needn't be a level. Weight in a distant band can pull a mark far out, and the centre too.", "Densities of states are of both spins, and are converged to about 5%, except beside narrow peaks and in dips. Those at the Fermi level are averaged over about 0.1 eV, so beside a steep edge they take in its tail.", "The empty d shell of Fr isn't projected on, though those of Ca, Sr and Ba are. So the other atoms' figures take in part of that weight, and can read up to about a fifth higher than they would beside one of those three.", "The rest of the states lies in shells that aren't named, such as most elements' outer s, or in no orbital, as between the atoms. Most metals' empty p shells aren't projected on, so their neighbours' counts and shares take in part of that weight.", "The d shell of Eu is wide enough to take in part of the neighbours' states, so its weight in the filled states and at the Fermi level can be too high.", "These states are calculated without spin–orbit coupling, which would split Eu 4f and I 5p.", "The remaining notes are on the crystal's structure and ground state.", "Nearly all the compounds of Fr from which the hull is built are copies of like elements' compounds, so a missing competing phase is likelier than usual.", "r²SCAN can make the volume of a compound of divalent Eu 5% too small."], "caution": "The crystal's structure or ground state is in some doubt; see the notes after the results.", "values": {"filled_shells": {"Eu 5d": {"electrons_per_atom": 1.8, "centre_eV": null, "lower_mark_eV": null, "upper_mark_eV": -1.0}, "Eu 4f": {"electrons_per_atom": 6.5, "centre_eV": -0.93, "lower_mark_eV": -1.4, "upper_mark_eV": -0.4}, "I 5p": {"electrons_per_atom": 5.5, "centre_eV": -1.11, "lower_mark_eV": -2.1, "upper_mark_eV": -0.3}}, "states_at_the_fermi_level_per_eV_per_atom": 0.61, "mean_states_per_eV_per_atom_in_ranges_from_the_fermi_level": {"−1.5 to 0 eV": 2.0, "−0.3 to 0 eV": 1.3, "0 to 0.3 eV": 0.34, "0 to 1.5 eV": 0.068}, "shares_at_the_fermi_level_percent": {"I 5p": 74, "Eu 4f": 25, "the rest": 1}, "states_at_the_fermi_level_per_eV_per_atom_of_its_element": {"Eu 5d": 0.011, "Eu 4f": 1.52, "I 5p": 0.74}}, "structure": {"cell": {"a": 12.242}, "sites": [["Fr", "8c", 0.25, 0.25, 0.25], ["Na", "4a", 0, 0, 0], ["Eu", "4b", 0.5, 0.5, 0.5], ["I", "24e", 0.2491, 0, 0]], "relaxed_in": "r²SCAN+rVV10", "starting_structure": "a guess, made by putting other elements into another crystal's structure, with its cell estimated from like compounds, by learned potentials and a fit to DFT's volumes"}, "ground_state": {"method": "r²SCAN+rVV10", "program": "our DFT code", "energy_above_hull_meV_per_atom": 17, "magnetic_order": "ferromagnetic", "kind_of_order_is_decided_in_this_method": false}, "notes_on_the_results": {"notes": ["Part of Eu 5d lies far down, among the s bands, which pull its lower mark down to −11.3 eV, and can pull its centre too, which comes out at −2.99 eV, so neither is given as a value.", "Within 1.5 eV of the Fermi level the density of states, per eV and atom and averaged over about 0.1 eV, is highest (3.11) at −1.30 eV. It stays above half of that from −1.58 to −1.07 eV, which reaches beyond those 1.5 eV. Within 1.5 eV of the Fermi level it is lowest (0.000) at the upper end of that range.", "The remaining notes are on the crystal's structure and ground state.", "The magnetic order is undecided, since the lowest states are too close to rank with confidence.", "A distortion to a lower symmetry strains the crystal by up to 1.5%, which is averaged out in the structure that is given.", "r²SCAN puts europium's filled 4f states too high, which often closes a gap, and then makes its magnetic order unreliable. In that functional the crystal's electrons nearly fill whole bands, so the real one may well be a semiconductor.", "r²SCAN+rVV10 can choose the wrong magnetic order in a metal."]}, "run_times": {"this_property": ["Our DFT code, r²SCAN+rVV10 single point with density of states (10 atoms, 5×5×5 k-mesh, 10×10×10 k-mesh for the density of states, spin-polarised): 2.4 min on 16 vCPUs (Intel Xeon)."]}}